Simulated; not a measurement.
{"property": "ideal tensile strength", "host": "TiN", "host_structure": "rock-salt", "load": "tension along [1 0 0]", "guest": "Nb on 1 of 8 Ti sites", "cell": "Ti7NbN8", "series": ["The ideal strength of rock-salt TiN in tension along [1 0 0], with a guest on 1 of 8 Ti sites", "The ideal strength of rock-salt TiN in tension along [1 0 0], by its share of Nb on Ti sites"], "definition": "The crystal is stretched along [1 0 0], which is z, with its atoms and the other five stresses relaxed. The x axis is along [0 1 0]. The guests form an ordered, neutral superlattice, whether or not so much would dissolve. Its planes of guests can set the peak, so a random solution's strength may be quite different. The ideal strength is the first peak of the true stress against the engineering strain, along a path that keeps the cell's periodicity and the symmetry that the load leaves. It is an upper bound for a crystal with no defects, and real ones usually fail far below it.", "method": "r²SCAN, PBEsol and RPBE each relaxed the crystal and followed its own path, in VASP 6.6.1 (a patched build), in a cell of 16 atoms with 729 k-points and Methfessel–Paxton smearing of 0.2 eV. All values are from plane waves to 600 eV and the PAW datasets Ti_sv_GW, Nb_sv_GW and N_GW_new. Stresses were corrected for the basis's Pulay stress. An optimiser of ours relaxed whatever the load's symmetry leaves free, until what was left should change the stress by about 1% or 0.02 GPa, though a point, even the peak, can be some 6% high where the crystal is about to give way. The highest point was then nudged, within that symmetry, and relaxed again more tightly. A fall of under 2% or 0.12 GPa isn't counted as a peak. The peak is the highest calculated point, so its strain can be off by half a step, and its stress can be about 2% low. The runs had no spin, and at the highest stress a start from parallel moments found no lower state. With no load, the cell was also relaxed from a shake, which found nothing over 0.015 eV lower. The pure host that it's compared with was followed in the same supercell, with only the symmetry of the guest's site, so that it too can give way by a soft phonon that those allow. The pure host's path, on its own usual k-mesh, was tested near its highest stress, and further back if it was unstable there. The test took the phonons by finite displacements (Phonopy), at the 16 wavevectors of a supercell of 32 atoms with 216 k-points, and long waves in every direction from the elastic constants under that stress. It misses instabilities at other wavevectors, and any that has healed by that strain. Wavevectors are in the conventional cell's reciprocal vectors. There is no spin–orbit coupling, zero-point motion or temperature.", "known_errors": "Values of this sort haven't been checked against measurements. In a sample of cases, a finer k-mesh with less smearing moved most peaks by under 1%, but several metals' by up to 7%. Where a curve pauses, the mesh can also decide whether that pause counts as the first peak, and so change the value severalfold. Single points in a second code, our DFT code, on the same structures gave most peak stresses within 2%, and all over 1 GPa within 6%. A metal's first slope is less certain than its peak. In tests of a metal with a guest, the finer mesh moved changes from the pure host of under 20% by up to 2 percentage points, so a smaller change means little.", "peak_stress_GPa": {"r2SCAN": 33.9, "PBEsol": 35.3, "RPBE": 28.3}, "strain_at_the_peak_percent": {"r2SCAN": 13.6, "PBEsol": 12.5, "RPBE": 12.5}, "how_the_path_ends": {"r2SCAN, PBEsol and RPBE": "The stress passes through a smooth peak."}, "earlier_instability": "Whether a distortion that the path forbids sets in earlier wasn't tested. In r²SCAN, in the pure host, the path becomes unstable at about 7.6% strain and 28.1 GPa, which is 83% of its highest stress of 34.1 in its own cell, by a soft phonon at q = (0.5, 0, -0.5). So the guest's cell may not reach its peak either.", "pure_host_peak_stress_on_the_same_k_points_GPa": {"r2SCAN": 34.0, "PBEsol": 35.5, "RPBE": 28.3}, "agreement_on_the_change": "Every method is within 2 percentage points of zero.", "unstrained_crystal": {"space_group": "Fm-3m (225)", "conventional_cell_to_which_the_indices_refer_as_a_mean_over_the_supercell": {"r2SCAN": {"a_ang": 4.257}, "PBEsol": {"a_ang": 4.229}, "RPBE": {"a_ang": 4.297}}, "volume_that_the_guest_adds_good_to_about_1_r2SCAN_ang3": 2.7, "structure_r2SCAN": {"cell_ang": [[4.257, 4.257, 0.0], [-4.257, 0.0, 4.257], [0.0, -4.257, 4.257]], "atoms_ang": ["N 2.128 2.128 2.128", "Ti 2.128 0.000 2.128", "N 0.000 -2.092 4.257", "Ti 0.000 2.128 2.128", "N -2.092 0.000 4.257", "Ti -2.128 -2.128 4.257", "N 0.000 0.000 6.348", "Ti 2.128 2.128 0.000", "N 0.000 0.000 2.165", "Ti 0.000 -2.128 2.128", "N 2.092 0.000 4.257", "Ti -2.128 0.000 2.128", "N 0.000 2.092 4.257", "Ti 0.000 0.000 4.257", "N -2.128 -2.128 6.385", "Nb 0.000 0.000 0.000"]}}, "path_r2SCAN": {"columns": ["strain_percent", "stress_GPa", "energy_meV_per_atom", "volume_change_percent", "strain_along_x_percent", "strain_along_y_percent", "the_Ti–N_bond_that_stretches_most_ang"], "rows": ["0.0 | -0.01 | 0.0 | 0.0 | 0.0 | 0.0 | 2.092", "1.0 | 5.34 | 1.7 | 0.6 | -0.2 | -0.2 | 2.115", "2.5 | 12.4 | 9.8 | 1.6 | -0.4 | -0.4 | 2.151", "5.0 | 21.6 | 35.5 | 3.3 | -0.8 | -0.8 | 2.212", "7.5 | 28.3 | 72.7 | 5.0 | -1.1 | -1.1 | 2.273", "10.0 | 32.2 | 117.5 | 6.8 | -1.5 | -1.5 | 2.336", "12.5 | 33.8 | 165.9 | 8.5 | -1.8 | -1.8 | 2.399", "13.6 | 33.9 | 186.5 | 9.2 | -1.9 | -1.9 | 2.429", "15.0 | 33.7 | 214.9 | 10.1 | -2.2 | -2.2 | 2.464", "17.5 | 32.7 | 262.7 | 11.8 | -2.5 | -2.5 | 2.532"]}, "path_PBEsol_strain_percent_and_stress_GPa": "0.0 0.03; 1.0 5.67; 2.5 13.2; 5.0 23.0; 7.5 29.9; 10.0 33.9; 12.5 35.3; 15.0 35.1; 17.5 34.1", "path_RPBE_strain_percent_and_stress_GPa": "0.0 0.0; 1.0 4.67; 2.5 10.9; 5.0 18.9; 7.5 24.4; 10.0 27.4; 12.5 28.3; 15.0 27.8; 17.5 26.9", "at_the_highest_stress_r2SCAN": {"space_group": "I4/mmm (139)", "stresses_xx_yy_zz_yz_xz_xy_GPa_tension_positive": [-0.04, -0.04, 33.9, 0.0, 0.0, 0.0], "bonds_in_the_cell_with_their_lengths_unstrained_and_here_ang": ["2 Ti–N: 2.09 to 2.43", "12 Ti–N: 2.13 to 2.42", "2 Nb–N: 2.17 to 2.40", "4 Nb–N: 2.17 to 2.13", "24 Ti–N: 2.13 to 2.09", "4 Ti–N: 2.09 to 2.05"], "structure": {"cell_ang": [[4.174, 4.174, 0.0], [-4.174, 0.0, 4.834], [0.0, -4.174, 4.834]], "atoms_ang": ["N 2.087 2.087 2.417", "Ti 2.087 0.000 2.417", "N 0.000 -2.046 4.834", "Ti 0.000 2.087 2.417", "N -2.046 0.000 4.834", "Ti -2.087 -2.087 4.834", "N 0.000 0.000 7.263", "Ti 2.087 2.087 0.000", "N 0.000 0.000 2.405", "Ti 0.000 -2.087 2.417", "N 2.046 0.000 4.834", "Ti -2.087 0.000 2.417", "N 0.000 2.046 4.834", "Ti 0.000 0.000 4.834", "N -2.087 -2.087 7.251", "Nb 0.000 0.000 0.000"]}}, "run_times": ["r²SCAN relaxation of the crystal, in VASP, 2 runs (2 atoms): 29 to 165 s each on 16 vCPUs (AMD EPYC).", "r²SCAN relaxations of the crystal with its guest, in VASP (16 atoms): 1,885 s on 32 vCPUs (AMD EPYC).", "r²SCAN relaxations along the path, in VASP, 8 runs (16 atoms): 751 to 2,646 s each on 32 vCPUs (AMD EPYC, Intel Xeon).", "r²SCAN relaxations along the path, in VASP (2 atoms): 440 s on 16 vCPUs (AMD EPYC).", "r²SCAN phonons and stiffness of the unstrained crystal, in VASP (32 atoms): 1,745 s on 32 vCPUs (AMD EPYC).", "r²SCAN phonons and stiffness of the strained crystal, in VASP, 3 runs (32 atoms): 2,077 to 3,383 s each on 32 vCPUs (AMD EPYC, Intel Xeon).", "r²SCAN relaxation of the crystal, in VASP (16 atoms): 122 s on 32 vCPUs (AMD EPYC).", "r²SCAN single point at the peak, and a trial of moments, in VASP (16 atoms): 737 s on 32 vCPUs (AMD EPYC).", "PBEsol relaxation of the crystal, in VASP, 2 runs (16 atoms): 198 to 249 s each on 32 vCPUs (AMD EPYC).", "PBEsol relaxations along the path, in VASP, 4 runs (16 atoms): 1,205 to 1,415 s each on 32 vCPUs (AMD EPYC, Intel Xeon).", "RPBE relaxation of the crystal, in VASP, 2 runs (16 atoms): 113 to 466 s each on 32 vCPUs (AMD EPYC).", "RPBE relaxations along the path, in VASP, 5 runs (16 atoms): 538 to 1,544 s each on 32 vCPUs (AMD EPYC, Intel Xeon)."]}